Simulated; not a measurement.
{"material": "Fm-3m YH₂(111) on R-3c Al₂O₃(0001)", "family": "metals on semiconductors and insulators", "design": {"substrate": "Al2O3", "film": "YH2", "fit": 1}, "method": "One abrupt interface between two stoichiometric slabs in vacuum, at 0 K, with the film strained to the substrate. Indices are on the axes of each space group's standard setting. Each crystal was relaxed beforehand in r²SCAN+rVV10 in VASP. The learned potential PET-MAD ranked its faces and endings, and with D3 chose the arrangement, and but for magnetic metals and some other magnets set the film's thinning and inner displacements and each slab's far face, which DFT holds as they are. r²SCAN+rVV10 in our DFT code (PAW, 480 eV, dipole correction) relaxed up to 6 Å on each side of the interface, and the same atoms of each slab alone, for up to three pairs of endings. The values are those of the pair with the highest work of separation less the cost of its two cuts, which is the potential's less what the bare slabs gain in DFT. Band edges are those of the unstrained bulk crystals in HSE06, plus any spin–orbit shift from r²SCAN in VASP, lined up by the atoms' potentials in each slab's middle, and followed to the interface along any field there.", "check_against_measurements": {"summary": "The barriers were compared with published measurements on 249 pairs, whatever face was measured and with a pair's two barriers related by its measured gap, and were 0.45 eV off for electrons and 0.53 for holes (root mean square), with the largest misses on wide gaps. Their differences between two substrates under one metal beat predicting none, though for electrons only narrowly without the gaps of over 5 eV, but those between two metals on one substrate didn't: they were 0.44 eV off against 0.38, though 70% of those measured at 0.2 eV or more had the right sign. The works were compared with those of 62 pairs, mostly from liquid drops on ceramics or glass and then raised by 28% (the median by which the solid metals' calculated surface energies exceed their liquids' measured surface tensions), and were 0.76 J/m² too high on average, most of all on nitrides, SiC and diamond, and their differences were worse than predicting none (1.04 against 0.54 J/m²). The dipole is unchecked. Where two metals' barriers were calculated to differ by 0.65 eV or more, the measured difference was typically a third of that, so a ranking of metals is the calculation's, and may not hold in real contacts. The 25 electron barriers that were calculated at 0.6 eV or less, with 1.5 eV or more for holes, were 0.5 eV too low on average. About a fifth of the library was added after this comparison: most of its magnets, ordered alloys and semimetals, every crystal of over 24 atoms, and those with Pr, Nd or a noble gas. Eleven electron barriers with those metals, seven of them Cr's, were then 0.77 eV off, or 0.43 without Cr on BN, which was 2.2 eV too low. Three more were stopped unfinished.", "properties": {"electron barrier": {"bar": "missed, with an error in a change of substrate of 0.63 eV, against a bar of 0.40 and 1.31 for predicting no change", "least_change_taken_as_resolved": "0.65 eV"}, "hole barrier": {"bar": "missed, with an error in a change of substrate of 0.80 eV, against a bar of 0.40 and 1.71 for predicting no change", "least_change_taken_as_resolved": "0.8 eV"}}, "failed": {"a barrier's change between two metals on one substrate": "an error of 0.44 eV, against a bar of 0.40 and 0.38 for predicting no change", "work of separation": "an error in a change of 1.04 J/m², against a bar of 0.45 and 0.54 for predicting no change"}}, "known_limit": "Against measurements of liquid metals on crystals with a gap, this method's works of separation did worse than predicting no change. They are those of ideal, clean faces, and can be many times the measured ones, above all on diamond, SiC and nitrides. Our DFT code often warns that a k-mesh, which is shifted off Γ, lacks the crystal's symmetry. For 107 bulk crystals with that warning, the HSE06 gaps were within 0.1 eV of VASP's. Its effect on the slabs is untested.", "warnings": ["Nothing tests how far the two crystals would react in time, or whether this interface could be grown. Other faces, endings or oxygen contents can give very different values."], "substrate": {"formula": "Al2O3", "space_group": "R-3c", "lattice_lengths_A": [4.749, 4.749, 12.952], "face": "(0001)", "cells_in_the_ending": 1, "outer_planes_before_relaxing": "Al, O₃ at 0.8 Å, Al at 1.7 Å, Al at 2.2 Å", "on_the_relaxed_bare_face": "each element's outermost atom lies at a depth of 0.0 Å for Al and 0.2 Å for O", "hse06_gap_eV": 8.2, "r2scan_rvv10_gap_without_spin_orbit_coupling_eV": 7.18, "spin_orbit_coupling_included": false, "bare_ionisation_energy_eV": 7.6, "bare_electron_affinity_eV": -0.6}, "film": {"formula": "YH2", "space_group": "Fm-3m", "lattice_lengths_A": [5.192, 5.192, 5.192], "face": "(111)", "cells_in_the_ending": 1, "outer_planes_before_relaxing": "H, Y at 0.7 Å, H at 1.5 Å, H at 3.0 Å", "on_the_relaxed_bare_face": "each element's outermost atom lies at a depth of 0.0 Å for H and 1.0 Å for Y", "note": "The lattice lengths are the unstrained crystal's, and the bare levels the strained film's.", "bare_work_function_eV": 3.0}, "fit": "7 cells of YH₂(111) on 4 of Al₂O₃(0001), with [12-3] along [1-210], in 78.1 Å² and 244 atoms; the film is strained by −2.2% and −2.2% in the plane and +0.9% along its normal", "values": {"electron_barrier_eV": 3.82, "hole_barrier_eV": 4.38, "work_of_separation_J_per_m2": 1.01, "shortest_distance_across_A": 1.75, "interface_dipole_eV": -0.22}, "standard_errors": {}, "definitions": {"electron_barrier_eV": "The substrate's conduction edge less the Fermi level.", "hole_barrier_eV": "The Fermi level less the substrate's valence edge.", "work_of_separation_J_per_m2": "The energy to part the interface into two relaxed slabs, with the film still strained.", "shortest_distance_across_A": "The shortest distance between an atom of the substrate and one of the film.", "interface_dipole_eV": "How far joining raises the film's levels against the substrate's, from where a common vacuum level puts them."}, "search": ["the learned potential PET-MAD, with D3's dispersion, relaxed 32 placings, and has a work of separation of 1.11 J/m² for this one", "Al₂O₃ ends, before relaxing and in one cell of its face, in Al, O₃ at 0.8 Å, Al at 1.7 Å, Al at 2.2 Å", "YH₂ ends, before relaxing and in one cell of its face, in H, Y at 0.7 Å, H at 1.5 Å, H at 3.0 Å"], "other_endings": [], "bonding": "shortest distance across 1.75 Å (H–Al, the film's atom first); contacts within 1.17 times their covalent radii and 0.7 Å of both atoms' shortest: H–Al 3.8 per nm² at 1.75 Å, Y–O 3.8 per nm² at 2.45–2.46 Å, Y–Al 3.8 per nm² at 3.13–3.14 Å", "structure": {"cell_A": [[9.498, 0.0, 0.0], [-4.749, 8.226, 0.0], [0.0, 0.0, 43.2]], "symbols": "Al O O O Al Al O O O Al Al O O O Al Al O O O Al Al O O O Al Al O O O Al Al O O O Al Al O O O Al Al O O O Al Al O O O Al Al O O O Al Al O O O Al Al O O O Al Al O O O Al Al O O O Al Al O O O Al Al O O O Al Al O O O Al Al O O O Al Al O O O Al Al O O O Al Al O O O Al Al O O O Al Al O O O Al Al O O O Al Al O O O Al Al O O O Al Al O O O Al Al O O O Al Al O O O Al Al O O O Al Al O O O Al H Y H H Y H H Y H H Y H H Y H H Y H H Y H H Y H H Y H H Y H H Y H H Y H H Y H H Y H H Y H H Y H H Y H H Y H H Y H H Y H H Y H H Y H H Y H H Y H H Y H H Y H H Y H H Y H", "substrate_atoms": 160, "positions_from_the_learned_potential_A": [[0.0, 2.74, 7.51], [0.8, 1.27, 7.7], [0.87, 4.17, 7.7], [3.07, 2.78, 7.7], [2.37, 1.37, 8.58], [7.12, 4.11, 8.84], [1.64, 0.09, 9.85], [3.85, 1.37, 9.85], [1.63, 2.65, 9.84], [0.0, 2.74, 10.72], [2.37, 1.37, 11.18], [0.73, 4.0, 12.02], [-1.45, 2.74, 12.02], [0.73, 1.48, 12.02], [2.37, 4.11, 12.86], [0.0, 2.74, 13.34], [1.65, 2.85, 14.18], [-0.92, 4.11, 14.18], [4.02, 1.26, 14.18], [2.37, 1.37, 15.02], [0.0, 0.0, 15.5], [3.1, 2.63, 16.34], [0.92, 1.37, 16.34], [3.1, 0.11, 16.34], [-0.0, 2.74, 17.18], [2.37, 1.37, 17.66], [-0.73, 1.48, 18.5], [1.45, 2.74, 18.5], [-0.73, 4.0, 18.5], [2.37, 4.11, 19.31], [-0.0, 2.74, 19.82], [0.76, 1.25, 20.62], [0.91, 4.14, 20.62], [3.13, 2.85, 20.67], [2.37, 1.4, 21.66], [0.01, 0.02, 21.88], [1.54, 0.16, 22.83], [3.91, 1.36, 22.88], [1.65, 2.72, 22.73], [0.0, 2.74, 23.29], [-2.37, 6.86, 7.51], [-1.57, 5.38, 7.7], [3.25, 0.06, 7.7], [0.7, 6.89, 7.7], [0.0, 5.48, 8.58], [4.75, 8.23, 8.84], [-0.74, 4.2, 9.85], [1.48, 5.48, 9.85], [-0.74, 6.76, 9.84], [-2.37, 6.85, 10.72], [-0.0, 5.48, 11.18], [-1.65, 8.11, 12.02], [-3.83, 6.85, 12.02], [-1.65, 5.6, 12.02], [-0.0, 8.23, 12.86], [-2.37, 6.85, 13.34], [-0.73, 6.97, 14.18], [-3.29, 8.23, 14.18], [1.65, 5.37, 14.18], [-0.0, 5.48, 15.02], [-2.37, 4.11, 15.5], [0.73, 6.74, 16.34], [-1.45, 5.48, 16.34], [0.73, 4.22, 16.34], [-2.37, 6.85, 17.18], [0.0, 5.48, 17.66], [-3.1, 5.6, 18.5], [-0.92, 6.85, 18.5], [-3.1, 8.11, 18.5], [4.75, 0.0, 19.36], [-2.37, 6.87, 19.81], [-1.66, 5.4, 20.67], [3.28, 0.01, 20.71], [0.73, 6.94, 20.71], [-0.02, 5.46, 21.66], [-2.36, 4.1, 21.89], [-0.81, 4.18, 22.73], [1.47, 5.37, 22.83], [-0.75, 6.82, 22.89], [-2.45, 6.88, 23.16], [4.75, 2.74, 7.51], [5.55, 1.27, 7.7], [5.62, 4.17, 7.7], [7.82, 2.78, 7.7], [7.12, 1.37, 8.58], [2.37, 4.11, 8.84], [6.39, 0.09, 9.85], [8.6, 1.37, 9.85], [6.38, 2.65, 9.84], [4.75, 2.74, 10.72], [7.12, 1.37, 11.18], [5.48, 4.0, 12.02], [3.29, 2.74, 12.02], [5.48, 1.48, 12.02], [7.12, 4.11, 12.86], [4.75, 2.74, 13.34], [6.4, 2.85, 14.18], [3.83, 4.11, 14.18], [8.77, 1.26, 14.18], [7.12, 1.37, 15.02], [4.75, 0.0, 15.5], [7.85, 2.63, 16.34], [5.67, 1.37, 16.34], [7.85, 0.11, 16.34], [4.75, 2.74, 17.18], [7.12, 1.37, 17.66], [4.02, 1.48, 18.5], [6.2, 2.74, 18.5], [4.02, 4.0, 18.5], [-2.37, 4.11, 19.31], [4.76, 2.73, 19.81], [5.5, 1.27, 20.71], [5.64, 4.11, 20.69], [7.83, 2.83, 20.62], [7.15, 1.36, 21.66], [4.75, 0.0, 22.0], [6.35, 0.05, 22.89], [8.66, 1.32, 22.73], [6.49, 2.7, 22.83], [4.81, 2.8, 23.17], [2.38, 6.86, 7.51], [3.18, 5.38, 7.7], [8.0, 0.06, 7.7], [5.45, 6.89, 7.7], [4.75, 5.48, 8.58], [0.0, 8.23, 8.84], [4.01, 4.2, 9.85], [6.23, 5.48, 9.85], [4.01, 6.76, 9.84], [2.37, 6.85, 10.72], [4.75, 5.48, 11.18], [3.1, 8.11, 12.02], [0.92, 6.85, 12.02], [3.1, 5.6, 12.02], [4.75, 8.23, 12.86], [2.37, 6.85, 13.34], [4.02, 6.97, 14.18], [1.45, 8.23, 14.18], [6.4, 5.37, 14.18], [4.75, 5.48, 15.02], [2.37, 4.11, 15.5], [5.48, 6.74, 16.34], [3.29, 5.48, 16.34], [5.48, 4.22, 16.34], [2.37, 6.85, 17.18], [4.75, 5.48, 17.66], [1.65, 5.6, 18.5], [3.83, 6.85, 18.5], [1.65, 8.11, 18.5], [-0.0, 0.01, 19.31], [2.36, 6.85, 19.81], [3.12, 5.4, 20.69], [3.27, 8.2, 20.67], [-4.0, 6.94, 20.69], [4.75, 5.49, 21.61], [2.36, 4.11, 21.88], [3.93, 4.26, 22.86], [6.22, 5.39, 22.86], [4.1, 6.81, 22.86], [2.39, 6.78, 23.16], [6.11, 1.57, 35.69], [7.47, 3.14, 34.74], [5.43, 3.53, 34.02], [7.46, 3.14, 32.55], [5.43, 3.53, 31.74], [6.11, 1.57, 30.97], [5.41, 3.54, 29.49], [6.12, 1.59, 28.77], [7.47, 3.15, 27.85], [6.1, 1.69, 26.53], [7.49, 3.14, 25.57], [5.19, 3.26, 24.84], [3.39, 3.92, 35.69], [4.75, 5.49, 34.74], [2.71, 5.88, 34.02], [4.75, 5.49, 32.55], [2.71, 5.88, 31.74], [3.39, 3.92, 30.97], [2.73, 5.89, 29.49], [3.39, 3.97, 28.69], [4.75, 5.49, 27.82], [3.46, 4.05, 26.29], [4.75, 5.49, 25.14], [2.6, 6.22, 24.83], [2.71, 0.4, 35.69], [4.07, 1.96, 34.74], [2.03, 2.35, 34.02], [4.07, 1.96, 32.55], [2.04, 2.35, 31.74], [2.71, 0.4, 30.97], [2.03, 2.38, 29.49], [2.69, 0.4, 28.77], [4.06, 1.99, 28.08], [2.62, 0.33, 26.53], [4.01, 1.87, 25.97], [2.11, 2.33, 25.26], [0.68, 6.27, 35.69], [2.04, 7.84, 34.74], [4.75, 0.0, 34.02], [2.03, 7.84, 32.55], [4.75, 0.0, 31.74], [0.68, 6.27, 30.97], [4.75, 0.01, 29.53], [0.69, 6.25, 28.77], [2.06, 7.84, 28.07], [0.79, 6.23, 26.52], [2.0, 7.95, 25.96], [4.76, 0.01, 25.23], [-0.0, 2.75, 35.69], [1.36, 4.31, 34.74], [-0.68, 4.7, 34.02], [1.36, 4.31, 32.55], [-0.68, 4.7, 31.74], [-0.0, 2.75, 30.97], [-0.7, 4.69, 29.49], [0.0, 2.75, 28.7], [1.37, 4.31, 27.85], [0.01, 2.75, 26.48], [1.35, 4.28, 25.55], [-0.68, 4.77, 25.28], [4.07, 7.45, 35.69], [0.68, 0.79, 34.74], [8.14, 1.18, 34.02], [0.68, 0.79, 32.55], [8.14, 1.18, 31.74], [4.07, 7.45, 30.97], [8.17, 1.17, 29.49], [4.11, 7.42, 28.69], [0.67, 0.79, 27.86], [4.15, 7.33, 26.29], [0.67, 0.82, 25.57], [8.1, 1.15, 25.28], [-2.71, 5.1, 35.69], [-1.35, 6.66, 34.74], [-3.39, 7.05, 34.02], [-1.36, 6.66, 32.55], [-3.39, 7.05, 31.74], [-2.71, 5.1, 30.97], [-3.39, 7.03, 29.49], [-2.75, 5.07, 28.69], [-1.37, 6.65, 28.07], [-2.85, 5.1, 26.29], [-1.23, 6.65, 25.96], [-3.03, 6.99, 24.83]], "relaxed_positions_A": [[0.0, 2.74, 7.51], [0.8, 1.27, 7.7], [0.87, 4.17, 7.7], [3.07, 2.78, 7.7], [2.37, 1.37, 8.58], [7.12, 4.11, 8.84], [1.64, 0.09, 9.85], [3.85, 1.37, 9.85], [1.63, 2.65, 9.84], [0.0, 2.74, 10.72], [2.37, 1.37, 11.18], [0.73, 4.0, 12.02], [-1.45, 2.74, 12.02], [0.73, 1.48, 12.02], [2.37, 4.11, 12.86], [0.0, 2.74, 13.34], [1.65, 2.85, 14.18], [-0.92, 4.11, 14.18], [4.02, 1.26, 14.18], [2.37, 1.37, 15.02], [0.0, 0.0, 15.5], [3.1, 2.63, 16.34], [0.92, 1.37, 16.34], [3.1, 0.11, 16.34], [0.0, 2.74, 17.18], [2.37, 1.37, 17.66], [-0.73, 1.48, 18.5], [1.45, 2.74, 18.5], [-0.73, 4.0, 18.5], [2.37, 4.11, 19.32], [0.0, 2.74, 19.83], [0.75, 1.25, 20.62], [0.92, 4.14, 20.62], [3.14, 2.85, 20.68], [2.36, 1.4, 21.67], [0.0, 0.03, 21.9], [1.55, 0.14, 22.81], [3.9, 1.35, 22.88], [1.63, 2.72, 22.72], [0.0, 2.74, 23.35], [-2.37, 6.86, 7.51], [-1.57, 5.38, 7.7], [3.25, 0.06, 7.7], [0.7, 6.89, 7.7], [0.0, 5.48, 8.58], [4.75, 8.23, 8.84], [-0.74, 4.2, 9.85], [1.48, 5.48, 9.85], [-0.74, 6.76, 9.84], [-2.37, 6.85, 10.72], [-0.0, 5.48, 11.18], [-1.65, 8.11, 12.02], [-3.83, 6.85, 12.02], [-1.65, 5.6, 12.02], [0.0, 8.23, 12.86], [-2.37, 6.85, 13.34], [-0.73, 6.97, 14.18], [-3.29, 8.23, 14.18], [1.65, 5.37, 14.18], [0.0, 5.48, 15.02], [-2.37, 4.11, 15.5], [0.73, 6.74, 16.34], [-1.45, 5.48, 16.34], [0.73, 4.22, 16.34], [-2.37, 6.85, 17.18], [0.0, 5.48, 17.66], [-3.1, 5.6, 18.5], [-0.92, 6.85, 18.5], [-3.1, 8.11, 18.5], [4.75, -0.0, 19.37], [-2.37, 6.87, 19.81], [-1.66, 5.4, 20.68], [3.28, 0.01, 20.7], [0.73, 6.95, 20.7], [-0.02, 5.46, 21.67], [-2.35, 4.1, 21.9], [-0.8, 4.17, 22.73], [1.48, 5.38, 22.82], [-0.74, 6.81, 22.88], [-2.42, 6.89, 23.17], [4.75, 2.74, 7.51], [5.55, 1.27, 7.7], [5.62, 4.17, 7.7], [7.82, 2.78, 7.7], [7.12, 1.37, 8.58], [2.37, 4.11, 8.84], [6.39, 0.09, 9.85], [8.6, 1.37, 9.85], [6.38, 2.65, 9.84], [4.75, 2.74, 10.72], [7.12, 1.37, 11.18], [5.48, 4.0, 12.02], [3.29, 2.74, 12.02], [5.48, 1.48, 12.02], [7.12, 4.11, 12.86], [4.75, 2.74, 13.34], [6.4, 2.85, 14.18], [3.83, 4.11, 14.18], [8.77, 1.26, 14.18], [7.12, 1.37, 15.02], [4.75, 0.0, 15.5], [7.85, 2.63, 16.34], [5.67, 1.37, 16.34], [7.85, 0.11, 16.34], [4.75, 2.74, 17.18], [7.12, 1.37, 17.66], [4.02, 1.48, 18.5], [6.2, 2.74, 18.5], [4.02, 4.0, 18.5], [-2.36, 4.11, 19.32], [4.76, 2.73, 19.81], [5.5, 1.27, 20.7], [5.64, 4.12, 20.69], [7.83, 2.84, 20.62], [7.16, 1.37, 21.67], [4.75, 0.0, 22.0], [6.35, 0.07, 22.88], [8.66, 1.34, 22.72], [6.48, 2.7, 22.82], [4.81, 2.77, 23.17], [2.38, 6.86, 7.51], [3.18, 5.38, 7.7], [8.0, 0.06, 7.7], [5.45, 6.89, 7.7], [4.75, 5.48, 8.58], [0.0, 8.23, 8.84], [4.01, 4.2, 9.85], [6.23, 5.48, 9.85], [4.01, 6.76, 9.84], [2.37, 6.85, 10.72], [4.75, 5.48, 11.18], [3.1, 8.11, 12.02], [0.92, 6.85, 12.02], [3.1, 5.6, 12.02], [4.75, 8.23, 12.86], [2.37, 6.85, 13.34], [4.02, 6.97, 14.18], [1.45, 8.23, 14.18], [6.4, 5.37, 14.18], [4.75, 5.48, 15.02], [2.37, 4.11, 15.5], [5.48, 6.74, 16.34], [3.29, 5.48, 16.34], [5.48, 4.22, 16.34], [2.37, 6.85, 17.18], [4.75, 5.48, 17.66], [1.65, 5.6, 18.5], [3.83, 6.85, 18.5], [1.65, 8.11, 18.5], [-0.0, 0.01, 19.32], [2.36, 6.85, 19.81], [3.12, 5.4, 20.69], [3.27, 8.2, 20.68], [-4.01, 6.94, 20.69], [4.75, 5.48, 21.58], [2.35, 4.1, 21.9], [3.94, 4.26, 22.89], [6.21, 5.4, 22.89], [4.09, 6.79, 22.89], [2.36, 6.79, 23.17], [6.1, 1.59, 35.8], [7.46, 3.15, 34.84], [5.42, 3.54, 34.13], [7.46, 3.15, 32.65], [5.42, 3.54, 31.85], [6.1, 1.59, 31.08], [5.41, 3.52, 29.62], [6.1, 1.58, 28.88], [7.43, 3.16, 27.98], [6.07, 1.7, 26.62], [7.54, 3.14, 25.75], [5.19, 3.2, 24.82], [3.39, 3.94, 35.8], [4.74, 5.5, 34.84], [2.71, 5.89, 34.13], [4.74, 5.5, 32.65], [2.71, 5.89, 31.85], [3.39, 3.94, 31.08], [2.71, 5.9, 29.62], [3.39, 3.97, 28.85], [4.74, 5.49, 28.09], [3.51, 4.12, 26.21], [4.75, 5.5, 24.86], [2.55, 6.26, 24.82], [2.71, 0.41, 35.8], [4.07, 1.98, 34.84], [2.03, 2.37, 34.13], [4.06, 1.98, 32.65], [2.03, 2.37, 31.85], [2.71, 0.41, 31.08], [2.02, 2.38, 29.62], [2.7, 0.41, 28.87], [4.07, 2.02, 28.14], [2.62, 0.32, 26.62], [3.97, 1.88, 26.04], [2.09, 2.32, 25.2], [0.67, 6.29, 35.8], [2.03, 7.85, 34.84], [4.74, 0.02, 34.13], [2.03, 7.85, 32.65], [4.74, 0.02, 31.85], [0.67, 6.29, 31.08], [4.75, 0.01, 29.65], [0.67, 6.27, 28.87], [2.08, 7.83, 28.14], [0.8, 6.24, 26.62], [2.0, 7.97, 26.03], [4.74, 0.01, 25.28], [-0.01, 2.76, 35.8], [1.35, 4.33, 34.84], [-0.69, 4.72, 34.13], [1.35, 4.33, 32.65], [-0.69, 4.72, 31.85], [-0.01, 2.76, 31.08], [-0.7, 4.7, 29.62], [-0.01, 2.75, 28.8], [1.37, 4.33, 27.98], [-0.0, 2.76, 26.63], [1.31, 4.26, 25.76], [-0.68, 4.77, 25.19], [4.06, 7.47, 35.8], [0.67, 0.8, 34.84], [8.13, 1.19, 34.13], [0.67, 0.8, 32.65], [8.13, 1.19, 31.85], [4.06, 7.46, 31.08], [8.16, 1.17, 29.62], [4.11, 7.42, 28.83], [0.67, 0.77, 27.99], [4.17, 7.25, 26.24], [0.65, 0.87, 25.77], [8.09, 1.16, 25.21], [-2.72, 5.12, 35.8], [-1.36, 6.68, 34.84], [-3.4, 7.07, 34.13], [-1.36, 6.68, 32.65], [-3.4, 7.07, 31.85], [-2.72, 5.11, 31.08], [-3.38, 7.05, 29.62], [-2.76, 5.08, 28.83], [-1.4, 6.65, 28.15], [-2.95, 5.11, 26.25], [-1.24, 6.63, 26.04], [-2.98, 7.01, 24.82]], "largest_force_eV_per_A": 0.062}, "run_times": ["structure search with the learned potential PET-MAD and D3 (244 atoms): 971 s on 16 vCPUs (AMD EPYC).", "r²SCAN+rVV10 potentials and edges of a bulk crystal in our DFT code (10 atoms): 8 s on 16 vCPUs (AMD EPYC).", "HSE06 band edges of a bulk crystal in our DFT code (10 atoms): 20 s on 16 vCPUs (Intel Xeon).", "r²SCAN+rVV10 relaxation of a slab in our DFT code, 3 runs (84 to 244 atoms): 65 to 1,138 s each on 16 vCPUs (AMD EPYC, Intel Xeon).", "r²SCAN+rVV10 single point of a slab in our DFT code, 3 runs (84 to 244 atoms): 26 to 226 s each on 16 vCPUs (AMD EPYC, Intel Xeon)."]}